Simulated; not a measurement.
{"formula": "PtAgSn2", "space_group": "P-3m1", "property": "orbital make-up of the electronic states", "method": {"name": "r²SCAN, with Löwdin's projections of the states", "program": "our DFT code", "known_error": "In our tests on 61 crystals, our DFT code and VASP agreed within 0.05 eV on a centre and 1 point on a share nine times in ten, but another choice of orbitals often changes a share by 10 to 60% of itself, and typically moves a centre by 0.1 eV, or by 0.3 for an early metal's d and 0.7 for a metal's p."}, "notes": ["Our DFT code projects the states on free atoms' orbitals, made orthogonal by Löwdin's method, and our own script averages over energy, so counts and shares are approximate.", "A shell's centre is the mean energy of the middle 80% of its filled states, over all its element's atoms, and its marks are the means around their 10% and 90% points. Its count includes its share of the bonds, so a formally empty shell has one too.", "Energies are from the Fermi level, and states are counted down to −12 eV, or −17 for Sn 5s and Sn 5p. A shell may have gaps between its marks, so its centre is a mean and needn't be a level. Weight in a distant band can pull a mark far out, and the centre too.", "Densities of states are of both spins, and are converged to about 5%, except beside narrow peaks and in dips. Those at the Fermi level are averaged over about 0.1 eV, so beside a steep edge they take in its tail.", "The rest of the states lies in shells that aren't named, such as most elements' outer s, or in no orbital, as between the atoms. Most metals' empty p shells aren't projected on, so their neighbours' counts and shares take in part of that weight.", "These states are calculated without spin–orbit coupling, which would split Pt 5d and Sn 5p."], "structure": {"cell": {"a": 4.216, "c": 5.662}, "sites": [["Pt", "1a", 0, 0, 0], ["Ag", "1b", 0, 0, 0.5], ["Sn", "2d", "1/3", "2/3", 0.219]], "relaxed_in": "r²SCAN", "starting_structure": "a guess, made by putting other elements into a structure that a learned potential had relaxed, and scaling its cell"}, "values": {"filled_shells": {"Pt 5d": {"electrons_per_atom": 9.1, "centre_eV": -3.72, "lower_mark_eV": -5.8, "upper_mark_eV": -2.1}, "Ag 4d": {"electrons_per_atom": 9.8, "centre_eV": -5.17, "lower_mark_eV": -6.0, "upper_mark_eV": -3.7}, "Sn 5s": {"electrons_per_atom": 1.6, "centre_eV": -7.32, "lower_mark_eV": -9.7, "upper_mark_eV": -2.0}, "Sn 5p": {"electrons_per_atom": 2.6, "centre_eV": -3.24, "lower_mark_eV": -6.8, "upper_mark_eV": -0.5}}, "states_at_the_fermi_level_per_eV_per_atom": 0.36, "mean_states_per_eV_per_atom_in_ranges_from_the_fermi_level": {"−1.5 to 0 eV": 0.46, "−0.3 to 0 eV": 0.37, "0 to 0.3 eV": 0.34, "0 to 1.5 eV": 0.33}, "shares_at_the_fermi_level_percent": {"Sn 5p": 61, "Pt 5d": 16, "Sn 5s": 11, "Ag 4d": 5, "the rest": 8}, "states_at_the_fermi_level_per_eV_per_atom_of_its_element": {"Pt 5d": 0.23, "Ag 4d": 0.072, "Sn 5s": 0.076, "Sn 5p": 0.43}}, "ground_state": {"method": "r²SCAN", "program": "our DFT code", "energy_above_hull_meV_per_atom": 49, "magnetic_order": "none"}, "notes_on_the_results": {"notes": ["Within 1.5 eV of the Fermi level the density of states, per eV and atom and averaged over about 0.1 eV, is highest (0.56) at −0.60 eV. Within 1.5 eV of the Fermi level it is lowest (0.30) at the upper end of that range."]}, "run_times": {"this_property": ["Our DFT code, r²SCAN single point with density of states (4 atoms, 700 k-points, 3,888-point k-mesh for the density of states): 25 s on 4 vCPUs (AMD EPYC)."]}}